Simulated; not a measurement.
{"formula": "Tm3AuO6", "space_group": "P-1", "property": "effective masses", "method": {"name": "r²SCAN without spin–orbit coupling or phonons, as the bare bands' conductivity masses, averaged over each edge's carriers at 300 K", "program": "Our DFT code and BoltzTraP2 26.3.1", "known_error": "We have no test on the edges of a gap that may lie between d levels, whose masses depend strongly on the functional."}, "notes": ["A carrier's mass is the harmonic mean over directions.", "The distance to the next band is the least at one k-point, among the states within 0.1 eV of the edge.", "Spin–orbit coupling on its heavy atoms can change the masses markedly.", "Real 4f levels, which are left out, can lie within the gap, and then take the place of a band edge.", "Coordinates of k are in the reciprocal axes of the conventional cell.", "The remaining notes are on the crystal's structure and ground state.", "Tm is calculated as trivalent, with its 4f electrons held in the core, so their moment and levels are left out. Its PAW file is pslibrary's, regenerated with an added f projector that was set by agreement with VASP.", "Tm's empty 4f level may really lie below the conduction band, and narrow the gap.", "The gap in r²SCAN is usually too narrow, unless a real 4f level lies inside it.", "The ground state's values with spin–orbit coupling are our DFT code's without it, plus the changes that VASP finds in r²SCAN, since our DFT code can't add it with our PAW files that hold 4f electrons in the core."], "structure": {"cell": {"a": 3.491, "b": 5.457, "c": 6.934, "alpha": 89.6, "beta": 77.24, "gamma": 88.76}, "sites": [["Tm", "1a", 0, 0, 0], ["Tm", "2i", 0.3876, 0.5316, 0.263], ["Au", "1b", 0, 0, 0.5], ["O", "2i", 0.1286, 0.2008, 0.7154], ["O", "2i", 0.1679, 0.68, 0.6049], ["O", "2i", 0.4763, 0.2561, 0.0314]], "relaxed_in": "r²SCAN", "starting_structure": "a guess, made by putting other elements into another crystal's structure, and relaxing or resizing it with learned potentials"}, "values": {"electron_mass_mₑ": 2.1, "electron_masses_by_direction_mₑ": {"at 9° from b": 1.1, "at 23° from [101]": 3.2, "at 17° from [10−1]": 6.7}, "electron_density_of_states_mass_mₑ": 2.6, "effective_density_of_conduction_states_at_300_K_per_cm3": 1e+20, "conduction_bottom_at": "zone-boundary point k = (0, 0.5, 0)", "distance_to_the_next_conduction_band_eV": 3.2, "hole_mass_mₑ": 2.1, "hole_masses_by_direction_mₑ": {"at 26° from [1−10]": 1.4, "at 19° from [1−1−1]": 2.2, "at 16° from a": 4.3}, "hole_density_of_states_mass_mₑ": 2.3, "effective_density_of_valence_states_at_300_K_per_cm3": 9e+19, "valence_top_at": "zone-boundary point k = (0.5, 0.5, 0.5)", "distance_to_the_next_valence_band_eV": 0.28}, "ground_state": {"method": "r²SCAN", "program": "our DFT code", "energy_above_hull_meV_per_atom": 0, "magnetic_order_without_4f_moments": "none"}, "run_times": {"this_property": ["Our DFT code, r²SCAN single point with band energies, 5 runs (10 atoms, 84 k-points): from 5 s (bands at 202 k-points) to 17 s (bands at 320 k-points) on 16 vCPUs, summing to 59 s.", "BoltzTraP2, band interpolation and Boltzmann transport (10 atoms, 4 bands, 735 irreducible k-points): 12 s on 4 vCPUs (AMD EPYC).", "Together these used 17 vCPU-minutes."]}}